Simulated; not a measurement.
{"material": "P2₁/m TaSe₃(001) on F-43m InP(110)", "family": "metals on semiconductors and insulators", "design": {"substrate": "InP", "film": "TaSe3", "fit": 1}, "method": "One abrupt interface between two stoichiometric slabs in vacuum, at 0 K, with the film strained to the substrate. Indices are on the axes of each space group's standard setting. Each crystal was relaxed beforehand in r²SCAN+rVV10 in VASP. The learned potential PET-MAD ranked its faces and endings, and with D3 chose the arrangement, and but for magnetic metals and some other magnets set the film's thinning and inner displacements and each slab's far face, which DFT holds as they are. r²SCAN+rVV10 in our DFT code (PAW, 480 eV, dipole correction) relaxed up to 6 Å on each side of the interface, and the same atoms of each slab alone, for up to three pairs of endings. The values are those of the pair with the highest work of separation less the cost of its two cuts, which is the potential's less what the bare slabs gain in DFT. Band edges are those of the unstrained bulk crystals in HSE06, plus any spin–orbit shift from r²SCAN in VASP, lined up by the atoms' potentials in each slab's middle, and followed to the interface along any field there.", "check_against_measurements": {"summary": "The barriers were compared with published measurements on 249 pairs, whatever face was measured and with a pair's two barriers related by its measured gap, and were 0.45 eV off for electrons and 0.53 for holes (root mean square), with the largest misses on wide gaps. Their differences between two substrates under one metal beat predicting none, though for electrons only narrowly without the gaps of over 5 eV, but those between two metals on one substrate didn't: they were 0.44 eV off against 0.38, though 70% of those measured at 0.2 eV or more had the right sign. The works were compared with those of 62 pairs, mostly from liquid drops on ceramics or glass and then raised by 28% (the median by which the solid metals' calculated surface energies exceed their liquids' measured surface tensions), and were 0.76 J/m² too high on average, most of all on nitrides, SiC and diamond, and their differences were worse than predicting none (1.04 against 0.54 J/m²). The dipole is unchecked. Where two metals' barriers were calculated to differ by 0.65 eV or more, the measured difference was typically a third of that, so a ranking of metals is the calculation's, and may not hold in real contacts. The 25 electron barriers that were calculated at 0.6 eV or less, with 1.5 eV or more for holes, were 0.5 eV too low on average. About a fifth of the library was added after this comparison: most of its magnets, ordered alloys and semimetals, every crystal of over 24 atoms, and those with Pr, Nd or a noble gas. Eleven electron barriers with those metals, seven of them Cr's, were then 0.77 eV off, or 0.43 without Cr on BN, which was 2.2 eV too low. Three more were stopped unfinished.", "properties": {"electron barrier": {"bar": "missed, with an error in a change of substrate of 0.63 eV, against a bar of 0.40 and 1.31 for predicting no change", "least_change_taken_as_resolved": "0.65 eV"}, "hole barrier": {"bar": "missed, with an error in a change of substrate of 0.80 eV, against a bar of 0.40 and 1.71 for predicting no change", "least_change_taken_as_resolved": "0.8 eV"}}, "failed": {"a barrier's change between two metals on one substrate": "an error of 0.44 eV, against a bar of 0.40 and 0.38 for predicting no change", "work of separation": "an error in a change of 1.04 J/m², against a bar of 0.45 and 0.54 for predicting no change"}}, "known_limit": "Against measurements of liquid metals on crystals with a gap, this method's works of separation did worse than predicting no change. They are those of ideal, clean faces, and can be many times the measured ones, above all on diamond, SiC and nitrides. Our DFT code often warns that a k-mesh, which is shifted off Γ, lacks the crystal's symmetry. For 107 bulk crystals with that warning, the HSE06 gaps were within 0.1 eV of VASP's. Its effect on the slabs is untested.", "warnings": ["Nothing tests how far the two crystals would react in time, or whether this interface could be grown. Other faces, endings or oxygen contents can give very different values."], "substrate": {"formula": "InP", "space_group": "F-43m", "lattice_lengths_A": [5.886, 5.886, 5.886], "face": "(110)", "cells_in_the_ending": 1, "outer_planes_before_relaxing": "InP, InP at 2.1 Å", "on_the_relaxed_bare_face": "each element's outermost atom lies at a depth of 0.0 Å for P and 0.7 Å for In", "hse06_gap_eV": 1.38, "r2scan_rvv10_gap_without_spin_orbit_coupling_eV": 1.06, "spin_orbit_coupling_included": true, "bare_ionisation_energy_eV": 5.61, "bare_electron_affinity_eV": 4.23}, "film": {"formula": "TaSe3", "space_group": "P2_1/m", "lattice_lengths_A": [9.876, 3.516, 10.539], "face": "(001)", "cells_in_the_ending": 1, "outer_planes_before_relaxing": "Se, Se₂ at 0.6 Å, Ta at 1.1 Å, Ta at 2.5 Å", "on_the_relaxed_bare_face": "each element's outermost atom lies at a depth of 0.0 Å for Se and 1.4 Å for Ta", "note": "The lattice lengths are the unstrained crystal's, and the bare levels the strained film's.", "bare_work_function_eV": 5.68}, "fit": "2 cells of TaSe₃(001) on 3 of InP(110), with [010] along [1-1-2], in 73.5 Å² and 130 atoms; the film is strained by +3.2% and +2.5% in the plane and −0.8% along its normal", "values": {"electron_barrier_eV": 0.25, "hole_barrier_eV": 1.13, "work_of_separation_J_per_m2": 0.41, "shortest_distance_across_A": 2.33, "interface_dipole_eV": 1.2}, "standard_errors": {}, "definitions": {"electron_barrier_eV": "The substrate's conduction edge less the Fermi level.", "hole_barrier_eV": "The Fermi level less the substrate's valence edge.", "work_of_separation_J_per_m2": "The energy to part the interface into two relaxed slabs, with the film still strained.", "shortest_distance_across_A": "The shortest distance between an atom of the substrate and one of the film.", "interface_dipole_eV": "How far joining raises the film's levels against the substrate's, from where a common vacuum level puts them."}, "search": ["the learned potential PET-MAD, with D3's dispersion, relaxed 32 placings, and has a work of separation of 0.50 J/m² for this one", "InP ends, before relaxing and in one cell of its face, in InP, InP at 2.1 Å", "TaSe₃ ends, before relaxing and in one cell of its face, in Se, Se₂ at 0.6 Å, Ta at 1.1 Å, Ta at 2.5 Å"], "other_endings": [], "bonding": "shortest distance across 2.33 Å (Se–P, the film's atom first); contacts within 1.17 times their covalent radii and 0.7 Å of both atoms' shortest: Se–P 1.4 per nm² at 2.33 Å, Se–In 2.7 per nm² at 2.70–2.91 Å", "structure": {"cell_A": [[4.162, 5.886, 0.0], [-8.324, 5.886, 0.0], [0.0, 0.0, 56.0]], "symbols": "In P In P In P In P In P In P In P In P In P In P In P In P In P In P In P In P In P In P In P In P In P In P In P In P In P In P In P In P In P In P In P In P In P Se Se Se Ta Ta Se Se Se Se Se Se Ta Ta Se Se Se Se Se Se Ta Ta Se Se Se Se Se Se Ta Ta Se Se Se Se Se Se Ta Ta Se Se Se Se Se Se Ta Ta Se Se Se Se Se Se Ta Ta Se Se Se Se Se Se Ta Ta Se Se Se", "substrate_atoms": 66, "positions_from_the_learned_potential_A": [[-4.16, 5.47, 7.64], [-2.08, 10.12, 6.97], [-2.08, 8.82, 9.19], [-4.16, 7.35, 9.29], [-4.16, 5.87, 11.39], [-2.08, 10.27, 11.33], [-2.08, 8.83, 13.43], [-4.16, 7.36, 13.43], [-4.16, 5.89, 15.52], [-2.08, 10.3, 15.52], [-2.08, 8.83, 17.6], [-4.16, 7.36, 17.6], [-4.16, 5.89, 19.68], [-2.08, 10.3, 19.68], [-2.08, 8.83, 21.76], [-4.16, 7.36, 21.76], [-4.17, 5.89, 23.85], [-2.1, 10.3, 23.83], [-2.11, 8.87, 25.95], [-4.17, 7.34, 25.97], [-4.37, 5.7, 27.91], [-2.18, 10.11, 28.15], [-4.16, 11.35, 7.64], [2.08, 4.23, 6.97], [-6.24, 8.82, 9.19], [0.0, 1.47, 9.29], [-4.16, 11.75, 11.39], [2.08, 4.38, 11.33], [2.08, 2.94, 13.43], [0.0, 1.47, 13.43], [0.0, 0.0, 15.52], [2.08, 4.41, 15.52], [2.08, 2.94, 17.6], [0.0, 1.47, 17.6], [0.0, 0.0, 19.68], [2.08, 4.41, 19.68], [2.08, 2.94, 21.76], [0.0, 1.47, 21.76], [4.14, 5.88, 23.81], [2.08, 4.39, 23.84], [2.08, 2.95, 25.96], [-0.0, 1.47, 25.92], [-4.24, 11.39, 27.61], [2.03, 4.22, 28.13], [-0.0, 5.47, 7.64], [-2.08, 4.23, 6.97], [-2.08, 2.93, 9.19], [0.0, 7.35, 9.29], [0.0, 5.87, 11.39], [-2.08, 4.38, 11.33], [-2.08, 2.94, 13.43], [-0.0, 7.36, 13.43], [0.0, 5.89, 15.52], [-2.08, 4.41, 15.52], [-2.08, 2.94, 17.6], [-0.0, 7.36, 17.6], [0.0, 5.89, 19.68], [-2.08, 4.41, 19.68], [-2.08, 2.94, 21.76], [-0.0, 7.36, 21.76], [0.01, 5.87, 23.8], [-2.08, 4.42, 23.86], [-2.07, 2.93, 25.93], [-0.02, 7.43, 25.83], [0.15, 5.82, 27.72], [-2.07, 4.53, 27.98], [-6.71, 5.15, 49.03], [-4.22, 3.39, 48.27], [1.15, 6.21, 48.06], [-2.62, 8.88, 47.6], [-2.65, 2.27, 46.33], [-6.54, 5.03, 45.94], [2.02, 5.59, 45.79], [-1.04, 7.75, 45.61], [-2.72, 2.31, 43.6], [-5.77, 4.48, 43.46], [2.76, 5.05, 43.24], [-1.1, 7.79, 42.88], [-1.12, 1.18, 41.53], [-4.99, 3.87, 41.17], [0.45, 6.68, 40.92], [-4.97, 10.53, 40.46], [-1.35, 1.34, 38.74], [-6.77, 5.17, 38.29], [-1.33, 8.0, 38.04], [3.14, 4.8, 37.68], [-5.21, 4.07, 36.32], [-0.74, 0.92, 35.98], [-0.53, 7.38, 35.73], [-3.6, 9.54, 35.61], [-5.3, 4.13, 33.57], [-0.02, 0.4, 33.48], [0.23, 6.85, 33.27], [-3.7, 9.6, 32.88], [-3.76, 3.01, 31.63], [-7.51, 5.67, 31.14], [-2.12, 8.46, 30.96], [0.47, 6.68, 30.24], [-4.62, 8.09, 49.03], [-2.14, 6.33, 48.27], [-0.93, 3.26, 48.06], [-4.7, 5.94, 47.6], [-0.57, 5.21, 46.33], [-4.46, 7.98, 45.94], [-0.06, 2.65, 45.79], [-3.12, 4.8, 45.61], [-0.64, 5.25, 43.6], [-3.69, 7.42, 43.46], [0.68, 2.1, 43.24], [-3.18, 4.85, 42.88], [0.96, 4.12, 41.53], [-2.91, 6.81, 41.17], [-1.63, 3.74, 40.92], [-7.05, 7.58, 40.46], [0.74, 4.28, 38.74], [-4.69, 8.11, 38.29], [-3.41, 5.05, 38.04], [1.05, 1.85, 37.68], [-3.13, 7.01, 36.32], [1.34, 3.86, 35.98], [-2.61, 4.44, 35.73], [-5.68, 6.6, 35.61], [-3.22, 7.05, 33.6], [2.05, 3.34, 33.51], [-1.81, 3.83, 33.15], [-5.77, 6.68, 32.87], [-1.62, 5.96, 31.66], [-5.41, 8.61, 31.14], [-4.17, 5.57, 30.89], [-1.61, 3.72, 30.12]], "relaxed_positions_A": [[-4.16, 5.47, 7.64], [-2.08, 10.12, 6.97], [-2.08, 8.82, 9.19], [-4.16, 7.35, 9.29], [-4.16, 5.87, 11.39], [-2.08, 10.27, 11.33], [-2.08, 8.83, 13.43], [-4.16, 7.36, 13.43], [-4.16, 5.89, 15.52], [-2.08, 10.3, 15.52], [-2.08, 8.83, 17.6], [-4.16, 7.36, 17.6], [-4.16, 5.89, 19.68], [-2.08, 10.3, 19.68], [-2.08, 8.83, 21.76], [-4.16, 7.36, 21.76], [-4.18, 5.89, 23.86], [-2.1, 10.29, 23.83], [-2.13, 8.86, 25.95], [-4.18, 7.32, 25.99], [-4.38, 5.7, 27.99], [-2.19, 10.07, 28.16], [-4.16, 11.35, 7.64], [2.08, 4.23, 6.97], [-6.24, 8.82, 9.19], [0.0, 1.47, 9.29], [-4.16, 11.75, 11.39], [2.08, 4.38, 11.33], [2.08, 2.94, 13.43], [0.0, 1.47, 13.43], [0.0, 0.0, 15.52], [2.08, 4.41, 15.52], [2.08, 2.94, 17.6], [0.0, 1.47, 17.6], [0.0, 0.0, 19.68], [2.08, 4.41, 19.68], [2.08, 2.94, 21.76], [0.0, 1.47, 21.76], [4.14, 5.88, 23.83], [2.08, 4.38, 23.85], [2.08, 2.94, 25.98], [-0.01, 1.46, 25.94], [-4.25, 11.37, 27.64], [2.01, 4.19, 28.16], [-0.0, 5.47, 7.64], [-2.08, 4.23, 6.97], [-2.08, 2.93, 9.19], [0.0, 7.35, 9.29], [0.0, 5.87, 11.39], [-2.08, 4.38, 11.33], [-2.08, 2.94, 13.43], [0.0, 7.36, 13.43], [0.0, 5.89, 15.52], [-2.08, 4.41, 15.52], [-2.08, 2.94, 17.6], [0.0, 7.36, 17.6], [0.0, 5.89, 19.68], [-2.08, 4.41, 19.68], [-2.08, 2.94, 21.76], [0.0, 7.36, 21.76], [0.01, 5.87, 23.81], [-2.09, 4.42, 23.86], [-2.07, 2.93, 25.93], [-0.02, 7.43, 25.83], [0.15, 5.81, 27.72], [-2.08, 4.54, 27.96], [-6.69, 5.16, 49.03], [-4.2, 3.4, 48.28], [1.17, 6.22, 48.06], [-2.6, 8.9, 47.6], [-2.63, 2.28, 46.33], [-6.52, 5.04, 45.94], [2.04, 5.6, 45.79], [-1.02, 7.76, 45.62], [-2.7, 2.32, 43.6], [-5.75, 4.49, 43.47], [2.78, 5.06, 43.24], [-1.08, 7.8, 42.89], [-1.1, 1.19, 41.53], [-4.97, 3.88, 41.17], [0.47, 6.69, 40.92], [-4.95, 10.54, 40.47], [-1.33, 1.35, 38.75], [-6.75, 5.18, 38.29], [-1.31, 8.01, 38.04], [3.15, 4.81, 37.68], [-5.19, 4.08, 36.32], [-0.72, 0.93, 35.98], [-0.51, 7.39, 35.73], [-3.58, 9.55, 35.61], [-5.3, 4.15, 33.57], [-0.01, 0.42, 33.48], [0.26, 6.84, 33.26], [-3.69, 9.62, 32.86], [-3.76, 3.0, 31.62], [-7.49, 5.69, 31.12], [-2.1, 8.47, 30.95], [0.54, 6.66, 30.25], [-4.61, 8.1, 49.03], [-2.12, 6.34, 48.28], [-0.92, 3.27, 48.06], [-4.68, 5.95, 47.6], [-0.55, 5.23, 46.33], [-4.44, 7.99, 45.94], [-0.04, 2.66, 45.79], [-3.1, 4.82, 45.62], [-0.62, 5.26, 43.6], [-3.67, 7.44, 43.47], [0.7, 2.11, 43.24], [-3.16, 4.86, 42.89], [0.98, 4.14, 41.53], [-2.89, 6.82, 41.17], [-1.61, 3.75, 40.92], [-7.03, 7.6, 40.47], [0.75, 4.29, 38.75], [-4.67, 8.13, 38.29], [-3.39, 5.07, 38.04], [1.07, 1.87, 37.68], [-3.11, 7.02, 36.32], [1.36, 3.88, 35.98], [-2.59, 4.45, 35.73], [-5.66, 6.61, 35.61], [-3.21, 7.09, 33.59], [2.06, 3.37, 33.49], [-1.82, 3.88, 33.11], [-5.76, 6.7, 32.85], [-1.59, 6.0, 31.62], [-5.39, 8.62, 31.12], [-4.15, 5.58, 30.89], [-1.61, 3.73, 30.09]], "largest_force_eV_per_A": 0.031}, "run_times": ["structure search with the learned potential PET-MAD and D3 (130 atoms): 221 s on 16 vCPUs (AMD EPYC).", "r²SCAN+rVV10 potentials and edges of a bulk crystal in our DFT code (2 atoms): 13 s on 16 vCPUs (Intel Xeon).", "HSE06 band edges of a bulk crystal in our DFT code (2 atoms): 19 s on 16 vCPUs (Intel Xeon).", "r²SCAN+rVV10 relaxation of a slab in our DFT code, 3 runs (64 to 130 atoms): 67 to 301 s each on 16 vCPUs (Intel Xeon).", "r²SCAN+rVV10 single point of a slab in our DFT code (130 atoms): 304 s on 60 vCPUs (Intel Xeon).", "r²SCAN+rVV10 single point of a slab in our DFT code, 2 runs (64 to 66 atoms): 101 to 110 s each on 16 vCPUs (Intel Xeon)."]}